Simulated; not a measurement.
{"formula": "Zr2Ti3Ru", "space_group": "R-3m", "property": "magnetic ground state among collinear orders", "method": {"name": "r²SCAN", "program": "dft", "known_error": "On metals with no moment on V to Ni or in an f shell in our tests, it told rightly whether a magnet has a net moment or is an antiferromagnet in 4 of 7, gave moments to 7 of 18 that have no magnetic order, and made weak magnets' moments several times too large. Its competing phases and elements may have used any of our builds. Put on one zero, their energies agreed within 0.13 meV per atom in nine of ten, but about one magnetic run in fifty ended in another state."}, "structure": {"cell": {"a": 5.656, "c": 11.835}, "sites": [["Zr", "6c", 0, 0, 0.376], ["Ti", "9d", 0.5, 0, 0.5], ["Ru", "3a", 0, 0, 0]], "relaxed_in": "r²SCAN", "starting_structure": "a guess, made by putting other elements into another crystal's structure, and relaxing or resizing it with learned potentials"}, "values": {"magnetic_order": "none", "kind_of_order_is_decided_in_this_method": true, "net_moment_μB_per_formula_unit": 0.0}, "ground_state": {"method": "r²SCAN", "program": "dft", "energy_above_hull_meV_per_atom": 0}, "notes_on_the_results": {"notes": ["No lower state came from starting with parallel or opposed spins."]}}